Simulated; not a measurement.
{"material": "Fddd TiSi₂(010) on F-43m AlSb(110)", "family": "metals on semiconductors and insulators", "design": {"substrate": "AlSb", "film": "TiSi2", "fit": 1}, "method": "One abrupt interface between two stoichiometric slabs in vacuum, at 0 K, with the film strained to the substrate. Each crystal was relaxed beforehand in r²SCAN+rVV10 in VASP. The learned potential PET-MAD ranked its faces and endings, and with D3 chose the arrangement, and but for a ferromagnet set the film's thinning and inner displacements and each slab's far face, which DFT holds as they are. r²SCAN+rVV10 in our DFT code (PAW, 480 eV, dipole correction) relaxed up to 6 Å on each side of the interface, and the same atoms of each slab alone, for up to three pairs of endings. The values are those of the pair with the highest work of separation less what its two cuts cost in the potential. Band edges are those of the unstrained bulk crystals in HSE06, plus any spin–orbit shift from r²SCAN in VASP, lined up by the atoms' potentials in each slab's middle, and followed to the interface along any field there.", "check_against_measurements": {"summary": "The barriers were compared with published measurements on 249 pairs, whatever face was measured and with a pair's two barriers related by its measured gap, and were 0.45 eV off for electrons and 0.53 for holes (root mean square), with the largest misses on wide gaps. Their differences between two substrates under one metal beat predicting none, though for electrons only narrowly without the gaps of over 5 eV, but those between two metals on one substrate didn't: they were 0.44 eV off against 0.38, though 70% of those measured at 0.2 eV or more had the right sign. The works were compared with those of 62 pairs, mostly from liquid drops on ceramics or glass and then raised by 28% (the median by which the solid metals' calculated surface energies exceed their liquids' measured surface tensions), and were 0.76 J/m² too high on average, most of all on nitrides, SiC and diamond, and their differences were worse than predicting none (1.04 against 0.54 J/m²). The dipole is unchecked. Where two metals' barriers were calculated to differ by 0.65 eV or more, the measured difference was typically a third of that, so a ranking of metals is the calculation's, and may not hold in real contacts. The 25 electron barriers that were calculated at 0.6 eV or less, with 1.5 eV or more for holes, were 0.5 eV too low on average. About a fifth of the library was added after this comparison: most of its magnets, ordered alloys and semimetals, every crystal of over 24 atoms, and those with Pr, Nd or a noble gas. Eleven electron barriers with those metals, seven of them Cr's, were then 0.77 eV off, or 0.43 without Cr on BN, which was 2.2 eV too low. Three more were stopped unfinished.", "properties": {"electron barrier": {"bar": "missed, with an error in a change of substrate of 0.63 eV, against a bar of 0.40 and 1.31 for predicting no change", "least_change_taken_as_resolved": "0.65 eV"}, "hole barrier": {"bar": "missed, with an error in a change of substrate of 0.80 eV, against a bar of 0.40 and 1.71 for predicting no change", "least_change_taken_as_resolved": "0.8 eV"}}, "failed": {"a barrier's change between two metals on one substrate": "an error of 0.44 eV, against a bar of 0.40 and 0.38 for predicting no change", "work of separation": "an error in a change of 1.04 J/m², against a bar of 0.45 and 0.54 for predicting no change"}}, "known_limit": "Against measurements of liquid metals on crystals with a gap, this method's works of separation did worse than predicting no change. They are those of ideal, clean faces, and can be many times the measured ones, above all on diamond, SiC and nitrides. Our DFT code often warns that a k-mesh, which is shifted off Γ, lacks the crystal's symmetry. For 107 bulk crystals with that warning, the HSE06 gaps were within 0.1 eV of VASP's. Its effect on the slabs is untested.", "warnings": ["Nothing tests whether the two crystals would react, or whether this interface could be grown. Other faces, endings or oxygen contents can give very different values."], "caution": "Some of these results are doubtful; see the notes after them.", "substrate": {"formula": "AlSb", "space_group": "F-43m", "lattice_lengths_A": [6.165, 6.165, 6.165], "face": "(110)", "cells_in_the_ending": 1, "outer_planes_before_relaxing": "AlSb, AlSb at 2.2 Å", "hse06_gap_eV": 1.55, "spin_orbit_coupling_included": true, "bare_ionisation_energy_eV": 5.07, "bare_electron_affinity_eV": 3.51}, "film": {"formula": "TiSi2", "space_group": "Fddd", "lattice_lengths_A": [4.777, 8.226, 8.508], "face": "(010)", "cells_in_the_ending": 1, "outer_planes_before_relaxing": "Si, Ti at 0.7 Å, Si at 1.4 Å, Si at 2.1 Å", "bare_work_function_eV": 4.58}, "fit": "5 cells of TiSi₂(010) on 4 of AlSb(110), with [001] along [1-10], in 107.5 Å² and 178 atoms; the film is strained by +3.2% and +2.5% in the plane and −0.5% along its normal", "values": {"electron_barrier_eV": 0.96, "hole_barrier_eV": 0.6, "work_of_separation_J_per_m2": 1.38, "shortest_distance_across_A": 2.44, "interface_dipole_eV": 0.11}, "standard_errors": {}, "definitions": {"electron_barrier_eV": "The substrate's conduction edge less the Fermi level.", "hole_barrier_eV": "The Fermi level less the substrate's valence edge.", "work_of_separation_J_per_m2": "The energy to part the interface into two relaxed slabs, with the film still strained.", "shortest_distance_across_A": "The shortest distance between an atom of the substrate and one of the film.", "interface_dipole_eV": "How far joining raises the film's levels against the substrate's, from where a common vacuum level puts them."}, "search": ["the learned potential PET-MAD, with D3's dispersion, relaxed 32 placings, and has a work of separation of 1.53 J/m² for this one", "AlSb ends, before relaxing and in one cell of its face, in AlSb, AlSb at 2.2 Å", "TiSi₂ ends, before relaxing and in one cell of its face, in Si, Ti at 0.7 Å, Si at 1.4 Å, Si at 2.1 Å"], "other_endings": [], "bonding": "shortest distance across 2.44 Å (Si–Al, the film's atom first); contacts within 1.17 times their covalent radii and 0.7 Å of both atoms' shortest: Si–Al 6.5 per nm² at 2.44–2.71 Å, Ti–Sb 5.6 per nm² at 2.66–3.30 Å, Si–Sb 3.7 per nm² at 2.70–2.91 Å, Ti–Al 3.7 per nm² at 2.78–3.23 Å", "structure": {"cell_A": [[-8.719, 0.0, 0.0], [-4.359, -12.33, 0.0], [0.0, 0.0, 48.0]], "symbols": "Al Sb Al Sb Al Sb Al Sb Al Sb Al Sb Al Sb Al Sb Al Sb Al Sb Al Sb Al Sb Al Sb Al Sb Al Sb Al Sb Al Sb Al Sb Al Sb Al Sb Al Sb Al Sb Al Sb Al Sb Al Sb Al Sb Al Sb Al Sb Al Sb Al Sb Al Sb Al Sb Al Sb Al Sb Al Sb Al Sb Al Sb Al Sb Al Sb Al Sb Al Sb Al Sb Al Sb Al Sb Si Ti Si Si Ti Si Si Ti Si Si Ti Si Si Ti Si Si Ti Si Si Ti Si Si Ti Si Si Ti Si Si Ti Si Si Ti Si Si Ti Si Si Ti Si Si Ti Si Si Ti Si Si Ti Si Si Ti Si Si Ti Si Si Ti Si Si Ti Si Si Ti Si Si Ti Si Si Ti Si Si Ti Si Si Ti Si Si Ti Si Si Ti Si Si Ti Si Si Ti Si Si Ti Si", "substrate_atoms": 88, "positions_from_the_learned_potential_A": [[-8.73, -5.68, 7.39], [-6.54, -4.43, 6.58], [-6.54, -3.11, 8.91], [-8.72, -1.56, 9.05], [-8.72, -6.14, 11.21], [-6.54, -4.59, 11.16], [-6.54, -3.08, 13.37], [-8.72, -1.54, 13.37], [-8.72, -6.17, 15.54], [-6.54, -4.62, 15.54], [-6.54, -3.08, 17.72], [-8.72, -1.54, 17.72], [-8.72, -6.17, 19.9], [-6.54, -4.62, 19.9], [-6.54, -3.08, 22.08], [-8.72, -1.54, 22.08], [-8.7, -6.15, 24.28], [-6.53, -4.62, 24.26], [-6.55, -3.21, 26.53], [-8.72, -1.65, 26.26], [-8.59, -6.92, 29.02], [-6.44, -5.0, 28.61], [-4.37, -5.68, 7.39], [-2.18, -4.43, 6.58], [-2.18, -3.11, 8.91], [-4.36, -1.56, 9.05], [-4.36, -6.14, 11.21], [-2.18, -4.59, 11.16], [-2.18, -3.08, 13.37], [-4.36, -1.54, 13.37], [-4.36, -6.17, 15.54], [-2.18, -4.62, 15.54], [-2.18, -3.08, 17.72], [-4.36, -1.54, 17.72], [-4.36, -6.17, 19.9], [-2.18, -4.62, 19.9], [-2.18, -3.08, 22.08], [-4.36, -1.54, 22.08], [-4.38, -6.18, 24.25], [-2.21, -4.66, 24.28], [-2.28, -2.97, 26.33], [-4.48, -1.47, 26.53], [-3.91, -6.02, 28.67], [-2.21, -3.54, 28.97], [-8.73, -11.84, 7.39], [-6.54, -10.6, 6.58], [-6.54, -9.27, 8.91], [-8.72, -7.72, 9.05], [-8.72, -12.31, 11.21], [-6.54, -10.76, 11.16], [-6.54, -9.25, 13.37], [-8.72, -7.71, 13.37], [-8.72, -12.33, 15.54], [-6.54, -10.79, 15.54], [-6.54, -9.25, 17.72], [-8.72, -7.71, 17.72], [-4.36, 0.0, 19.9], [-6.54, -10.79, 19.9], [-6.54, -9.25, 22.08], [-8.72, -7.71, 22.08], [-4.35, -0.02, 24.28], [-6.53, -10.78, 24.3], [-6.47, -9.24, 26.48], [-8.68, -7.72, 26.47], [-8.79, -12.25, 28.86], [-6.55, -10.63, 28.82], [-4.37, -11.84, 7.39], [-10.9, -10.6, 6.58], [-10.9, -9.27, 8.91], [-4.36, -7.72, 9.05], [-4.36, -12.31, 11.21], [-10.9, -10.76, 11.16], [-10.9, -9.25, 13.37], [-4.36, -7.71, 13.37], [-4.36, -12.33, 15.54], [-10.9, -10.79, 15.54], [-10.9, -9.25, 17.72], [-4.36, -7.71, 17.72], [-8.72, 0.0, 19.9], [-10.9, -10.79, 19.9], [-10.9, -9.25, 22.08], [-4.36, -7.71, 22.08], [-13.06, -12.31, 24.21], [-10.88, -10.82, 24.18], [-10.86, -9.17, 26.23], [-4.28, -7.64, 26.47], [-0.16, -0.06, 28.33], [-11.1, -10.81, 28.25], [-1.54, -1.56, 41.42], [-8.49, -4.62, 40.82], [-2.02, -3.47, 40.04], [-8.53, -2.15, 39.7], [-2.02, -0.92, 38.88], [-8.54, -4.64, 38.12], [-2.01, -3.39, 37.55], [-8.55, -2.15, 36.88], [-2.01, -0.93, 36.15], [-8.55, -4.62, 35.54], [-2.01, -3.39, 34.83], [-8.53, -2.15, 34.19], [-2.02, -0.92, 33.52], [-8.55, -4.63, 32.8], [-6.37, -10.82, 32.02], [-8.8, -2.28, 31.81], [-2.03, -0.92, 30.73], [-8.68, -4.49, 30.18], [-10.26, -11.43, 41.42], [-4.13, -2.15, 40.82], [-6.38, -1.0, 40.04], [-8.53, -12.01, 39.7], [-10.74, -10.78, 38.88], [-4.18, -2.17, 38.12], [-6.37, -0.92, 37.55], [-8.55, -12.02, 36.88], [-10.73, -10.79, 36.15], [-4.19, -2.16, 35.54], [-6.36, -0.92, 34.83], [-8.54, -12.02, 34.13], [-10.7, -10.77, 33.59], [-4.18, -2.17, 32.81], [-10.69, -8.3, 32.02], [-8.52, -12.0, 31.56], [-10.67, -10.74, 30.86], [-4.25, -2.15, 30.18], [-5.9, -8.96, 41.42], [-12.85, -12.02, 40.82], [-6.38, -10.87, 40.04], [-4.17, -9.54, 39.7], [-6.38, -8.32, 38.88], [-12.9, -12.04, 38.12], [-6.37, -10.79, 37.55], [-4.19, -9.55, 36.88], [-6.37, -8.32, 36.15], [-12.91, -12.02, 35.54], [-6.36, -10.8, 34.82], [-4.19, -9.55, 34.16], [-6.37, -8.33, 33.54], [-12.89, -12.04, 32.8], [-6.38, -5.85, 32.02], [-4.24, -9.7, 31.71], [-6.35, -8.35, 30.81], [-7.77, -0.87, 30.36], [-10.26, -6.49, 41.42], [-8.49, -9.55, 40.82], [-10.74, -8.4, 40.04], [-8.53, -7.08, 39.7], [-10.74, -5.85, 38.88], [-8.54, -9.57, 38.12], [-10.73, -8.32, 37.55], [-8.55, -7.09, 36.88], [-10.73, -5.86, 36.15], [-8.55, -9.55, 35.54], [-10.72, -8.31, 34.81], [-8.54, -7.09, 34.15], [-10.74, -5.86, 33.54], [-8.51, -9.55, 32.81], [-2.12, -3.51, 32.1], [-8.54, -7.05, 31.67], [-10.75, -5.88, 30.75], [-8.68, -9.26, 30.24], [-5.9, -4.03, 41.42], [-4.13, -7.08, 40.82], [-6.38, -5.93, 40.04], [-4.17, -4.61, 39.7], [-6.38, -3.38, 38.88], [-4.18, -7.1, 38.12], [-6.37, -5.85, 37.55], [-4.19, -4.62, 36.88], [-6.37, -3.39, 36.15], [-4.19, -7.09, 35.54], [-6.37, -5.86, 34.82], [-4.19, -4.63, 34.09], [-6.36, -3.4, 33.57], [-4.21, -7.08, 32.83], [-6.22, -0.82, 32.17], [-4.26, -4.66, 31.54], [-6.46, -3.28, 30.85], [-3.73, -7.87, 30.34]], "relaxed_positions_A": [[-8.73, -5.68, 7.39], [-6.54, -4.43, 6.58], [-6.54, -3.11, 8.91], [-8.72, -1.56, 9.05], [-8.72, -6.14, 11.21], [-6.54, -4.59, 11.16], [-6.54, -3.08, 13.37], [-8.72, -1.54, 13.37], [-8.72, -6.17, 15.54], [-6.54, -4.62, 15.54], [-6.54, -3.08, 17.72], [-8.72, -1.54, 17.72], [-8.72, -6.17, 19.9], [-6.54, -4.62, 19.9], [-6.54, -3.08, 22.08], [-8.72, -1.54, 22.08], [-8.7, -6.14, 24.28], [-6.52, -4.61, 24.27], [-6.54, -3.2, 26.55], [-8.72, -1.65, 26.27], [-8.72, -6.85, 28.98], [-6.41, -5.01, 28.64], [-4.37, -5.68, 7.39], [-2.18, -4.43, 6.58], [-2.18, -3.11, 8.91], [-4.36, -1.56, 9.05], [-4.36, -6.14, 11.21], [-2.18, -4.59, 11.16], [-2.18, -3.08, 13.37], [-4.36, -1.54, 13.37], [-4.36, -6.17, 15.54], [-2.18, -4.62, 15.54], [-2.18, -3.08, 17.72], [-4.36, -1.54, 17.72], [-4.36, -6.17, 19.9], [-2.18, -4.62, 19.9], [-2.18, -3.08, 22.08], [-4.36, -1.54, 22.08], [-4.38, -6.19, 24.27], [-2.21, -4.66, 24.27], [-2.27, -2.99, 26.35], [-4.46, -1.47, 26.54], [-3.82, -5.97, 28.67], [-2.15, -3.46, 29.01], [-8.73, -11.84, 7.39], [-6.54, -10.6, 6.58], [-6.54, -9.27, 8.91], [-8.72, -7.72, 9.05], [-8.72, -12.31, 11.21], [-6.54, -10.76, 11.16], [-6.54, -9.25, 13.37], [-8.72, -7.71, 13.37], [-8.72, -12.33, 15.54], [-6.54, -10.79, 15.54], [-6.54, -9.25, 17.72], [-8.72, -7.71, 17.72], [-4.36, 0.0, 19.9], [-6.54, -10.79, 19.9], [-6.54, -9.25, 22.08], [-8.72, -7.71, 22.08], [-4.35, -0.02, 24.29], [-6.52, -10.79, 24.3], [-6.45, -9.23, 26.48], [-8.66, -7.72, 26.45], [-8.79, -12.25, 28.87], [-6.55, -10.61, 28.84], [-4.37, -11.84, 7.39], [-10.9, -10.6, 6.58], [-10.9, -9.27, 8.91], [-4.36, -7.72, 9.05], [-4.36, -12.31, 11.21], [-10.9, -10.76, 11.16], [-10.9, -9.25, 13.37], [-4.36, -7.71, 13.37], [-4.36, -12.33, 15.54], [-10.9, -10.79, 15.54], [-10.9, -9.25, 17.72], [-4.36, -7.71, 17.72], [-8.72, 0.0, 19.9], [-10.9, -10.79, 19.9], [-10.9, -9.25, 22.08], [-4.36, -7.71, 22.08], [-13.06, -12.32, 24.22], [-10.87, -10.82, 24.17], [-10.85, -9.18, 26.22], [-4.27, -7.63, 26.5], [-0.17, -0.05, 28.35], [-11.11, -10.81, 28.24], [-1.54, -1.57, 41.51], [-8.49, -4.62, 40.91], [-2.03, -3.47, 40.13], [-8.53, -2.15, 39.79], [-2.02, -0.92, 38.97], [-8.54, -4.64, 38.2], [-2.01, -3.39, 37.64], [-8.55, -2.16, 36.96], [-2.01, -0.93, 36.24], [-8.55, -4.63, 35.63], [-2.02, -3.4, 34.89], [-8.54, -2.16, 34.25], [-2.02, -0.93, 33.57], [-8.55, -4.64, 32.82], [-6.37, -10.84, 32.08], [-8.8, -2.31, 31.82], [-2.03, -0.93, 30.79], [-8.66, -4.47, 30.19], [-10.26, -11.43, 41.51], [-4.13, -2.16, 40.91], [-6.38, -1.01, 40.13], [-8.53, -12.01, 39.79], [-10.74, -10.79, 38.97], [-4.18, -2.18, 38.2], [-6.37, -0.93, 37.64], [-8.55, -12.02, 36.96], [-10.73, -10.8, 36.24], [-4.19, -2.16, 35.63], [-6.37, -0.93, 34.88], [-8.55, -12.03, 34.17], [-10.7, -10.8, 33.62], [-4.18, -2.17, 32.83], [-10.71, -8.29, 32.0], [-8.53, -12.01, 31.55], [-10.67, -10.74, 30.86], [-4.26, -2.16, 30.2], [-5.9, -8.97, 41.51], [-12.85, -12.02, 40.91], [-6.38, -10.87, 40.13], [-4.17, -9.55, 39.79], [-6.38, -8.32, 38.97], [-12.9, -12.04, 38.2], [-6.37, -10.79, 37.64], [-4.19, -9.56, 36.96], [-6.37, -8.33, 36.24], [-12.91, -12.03, 35.63], [-6.38, -10.81, 34.88], [-4.2, -9.56, 34.19], [-6.37, -8.34, 33.6], [-12.9, -12.05, 32.81], [-6.37, -5.86, 32.07], [-4.24, -9.7, 31.73], [-6.35, -8.39, 30.87], [-7.8, -0.86, 30.38], [-10.26, -6.5, 41.51], [-8.49, -9.55, 40.91], [-10.74, -8.41, 40.13], [-8.53, -7.08, 39.79], [-10.74, -5.86, 38.97], [-8.54, -9.58, 38.2], [-10.73, -8.32, 37.64], [-8.55, -7.09, 36.96], [-10.73, -5.86, 36.24], [-8.55, -9.56, 35.63], [-10.73, -8.33, 34.84], [-8.55, -7.1, 34.2], [-10.76, -5.86, 33.58], [-8.51, -9.55, 32.81], [-2.13, -3.51, 32.13], [-8.53, -7.06, 31.66], [-10.75, -5.86, 30.79], [-8.7, -9.21, 30.21], [-5.9, -4.03, 41.51], [-4.13, -7.09, 40.91], [-6.38, -5.94, 40.13], [-4.17, -4.62, 39.79], [-6.38, -3.39, 38.97], [-4.18, -7.11, 38.2], [-6.37, -5.86, 37.64], [-4.19, -4.63, 36.96], [-6.37, -3.4, 36.24], [-4.19, -7.09, 35.63], [-6.37, -5.87, 34.86], [-4.2, -4.63, 34.12], [-6.37, -3.39, 33.62], [-4.23, -7.1, 32.86], [-6.22, -0.83, 32.17], [-4.26, -4.67, 31.48], [-6.47, -3.28, 30.91], [-3.76, -7.85, 30.34]], "largest_force_eV_per_A": 0.024}, "notes_on_the_results": {"warnings": ["The interface has rearranged, moving an atom of Sb in AlSb by 1.2 Å and an atom of Si in TiSi₂ by 1.4 Å. The work includes that, and another search could end elsewhere."]}, "run_times": ["structure search with the learned potential PET-MAD and D3 (178 atoms): 284 s on 16 vCPUs (AMD EPYC).", "r²SCAN+rVV10 potentials and edges of a bulk crystal in our DFT code (2 atoms): 8 s on 16 vCPUs (AMD EPYC).", "HSE06 band edges of a bulk crystal in our DFT code (2 atoms): 15 s on 16 vCPUs (AMD EPYC).", "r²SCAN+rVV10 relaxation of a slab in our DFT code, 3 runs (88 to 178 atoms): 49 to 328 s each on 16 vCPUs (AMD EPYC, Intel Xeon).", "r²SCAN+rVV10 single point of a slab in our DFT code, 3 runs (88 to 178 atoms): 98 to 496 s each on 16 vCPUs (AMD EPYC)."]}